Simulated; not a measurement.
{"subject": "Segregation of O to the Σ3 (111)[1-10] symmetric tilt boundary of W (bcc)", "series": ["Guests at the Σ3 (111)[1-10] symmetric tilt boundary of W (bcc), in which the guest changes", "O at the grain boundaries of W (bcc), in which the boundary changes", "O at the Σ3 (111)[1-10] symmetric tilt boundary of bcc metals, in which the host changes"], "method": "Plane-wave PAW r²SCAN, at a cutoff of 540 eV, with no spin–orbit coupling, zero-point energy or entropy. The periodic cell has 120 sites and one guest for every 0.70 nm² of the boundary, 9.0 Å from its images. Its size is fixed, and its second boundary, whose atoms are held, is 14.1 Å away. The learned potential PET-MAD proposed forms at the boundary from 39 starts. r²SCAN relaxed 7 of those forms, mostly the likeliest to be lowest. The perfect crystal, in a cell of 128 sites, was searched likewise. The starts had the guest both on sites and in holes, and an atom that it replaces goes to the perfect crystal. One of the forms at the boundary came instead from our search for this guest's hops. A guest beside a vacancy wasn't tried, and a large one may lie lower there. Relaxations ran to 0.015 eV/Å, looser than the program's default, on 6 k-points with a Gaussian smearing of 0.25 eV. Each energy is a single point on 30 k-points, at a smearing of 0.15 eV, with a search for lower electronic states, extrapolated to no smearing. In those the program solves a few k-points and interpolates to the rest, which isn't its default, and the search's trials take a coarser mesh. The other cells' meshes are about as dense. The other methods are such single points on r²SCAN's lowest structures, scaled to their own volume of W: PBEsol (510 eV, lengths × 0.9952) and RPBE (510 eV, lengths × 1.0091). Neighbours are an element's atoms up to 1.25 times as far as its nearest. A segregation energy is a form's energy less that of the guest's lowest form in the perfect crystal, so a negative one means that the boundary binds it. Whether the guest would dissolve or precipitate isn't tested.", "known_errors": "In our tests on 14 cases in metals, twice the area moved the lowest segregation energy by 0.04 eV on average (6% of the mean size, and at most 0.20 eV), and the change in the work of separation by 0.05 eV on average (5% of the mean size, and at most 0.39 eV). Harder searches on other potentials found a form over 0.05 eV lower, in the bulk or at the boundary, in none of 40 random cases, and on the faces in 1 of 40.", "lab_check": "This sort missed its lab check, of segregation energies in metals. Differences between guests' enthalpies in one metal were off by 0.43 eV, or 139% of their measured size. The median of three of our higher-energy boundaries stood for a polycrystal. Ours is the lowest site's energy at 0 K, while a measurement is made hot, and averages over many sites.", "clean_boundary": {"method": "r²SCAN", "crystal": "bcc", "sigma": 3, "disorientation_deg": 60.0, "energy_J_m2": 2.584, "excess_volume_A": 0.36, "work_of_separation_J_m2": 5.09, "roomiest_hole_radius_A": 2.16, "roomiest_hole_radius_in_the_bulk_A": 1.77, "repeat_in_coincidence_cells": 1, "found_by": "A search of 3,312 trials on interatomic potentials, ranked by the learned PET-MAD, varied the grains' slide, the boundary's number of atoms and its repeat, at the crystal's composition. r²SCAN relaxed the lowest candidates, and this is the lowest of those that ended soundly, or the simplest that ties with it. Another form lies within 3% of its energy."}, "doubts": ["Some of these results are doubtful; see the notes after them."], "in_the_perfect_crystal": [{"form": "interstitial", "r²SCAN": {"nearest_site_of_the_clean_cell_A": 1.76, "guest_to_neighbours_A": {"W": [1.95, 1.95, 1.96, 1.96]}, "guest_Voronoi_volume_A3": 10.2, "largest_move_of_the_host_A": 0.19, "guest_Bader_charge_e": -1.31}}, {"form": "in place of W", "r²SCAN": {"site_without_the_guest": {"neighbours": "14 W at a mean 2.92 Å", "Voronoi_volume_A3": 15.9}, "guest_off_that_site_A": 1.28, "guest_to_neighbours_A": {"W": [2.05, 2.21, 2.21, 2.21, 2.21]}, "guest_Voronoi_volume_A3": 13.7, "largest_move_of_the_host_A": 0.16, "guest_Bader_charge_e": -1.23, "above_the_lowest_eV": 0.28}}], "at_the_boundary": [{"form": "interstitial, on the plane", "such_places_per_nm2": 17.25, "r²SCAN": {"nearest_site_of_the_clean_cell_A": 2.07, "guest_to_neighbours_A": {"W": [2.15, 2.15, 2.2, 2.2, 2.3, 2.3]}, "guest_Voronoi_volume_A3": 11.5, "largest_move_of_the_host_A": 0.08, "guest_Bader_charge_e": -1.28, "segregation_energy_eV": -3.36}}, {"form": "interstitial, 2.7 Å from the plane", "such_places_per_nm2": 34.49, "r²SCAN": {"nearest_site_of_the_clean_cell_A": 1.17, "guest_to_neighbours_A": {"W": [2.13, 2.22, 2.22, 2.23, 2.25, 2.25]}, "guest_Voronoi_volume_A3": 11.5, "largest_move_of_the_host_A": 1.28, "guest_Bader_charge_e": -1.29, "segregation_energy_eV": -2.94}}, {"form": "interstitial, 1.2 Å from the plane", "such_places_per_nm2": 34.49, "r²SCAN": {"nearest_site_of_the_clean_cell_A": 1.64, "guest_to_neighbours_A": {"W": [1.96, 1.98, 2.08, 2.21, 2.21]}, "guest_Voronoi_volume_A3": 11.5, "largest_move_of_the_host_A": 0.32, "guest_Bader_charge_e": -1.29, "segregation_energy_eV": -2.47}}, {"form": "off its site, on the plane, with one W site (the tightest) left empty 1.9 Å away", "such_places_per_nm2": 11.5, "r²SCAN": {"site_without_the_guest": {"neighbours": "11 W at a mean 2.82 Å", "Voronoi_volume_A3": 16.0}, "guest_off_that_site_A": 1.95, "guest_to_neighbours_A": {"W": [2.05, 2.12, 2.16, 2.24, 2.24]}, "guest_Voronoi_volume_A3": 13.1, "largest_move_of_the_host_A": 0.39, "guest_Bader_charge_e": -1.28, "segregation_energy_eV": -2.35}}, {"form": "in place of W, 1.4 Å from the plane", "such_places_per_nm2": 11.5, "r²SCAN": {"site_without_the_guest": {"neighbours": "13 W at a mean 2.96 Å", "Voronoi_volume_A3": 17.4}, "guest_off_that_site_A": 1.34, "guest_to_neighbours_A": {"W": [2.07, 2.07, 2.08, 2.08]}, "guest_Voronoi_volume_A3": 15.1, "largest_move_of_the_host_A": 0.2, "guest_Bader_charge_e": -1.21, "segregation_energy_eV": -1.78}}], "lowest_form": {"segregation_energy_eV": {"r²SCAN": -3.36, "PBEsol": -3.15, "RPBE": -2.97}, "agreement": "The methods agree on the sign. In r²SCAN, PBEsol and RPBE the boundary binds the guest. They span 0.39 eV, or 12% of the largest."}, "cohesion": {"method": "The cell is parted at the weakest cut that was found for the clean boundary (others may be as weak) by 13 Å of vacuum, with a dipole correction, and relaxed. The change in the work of separation is the guest's energy on the faces less that in its lowest form at the boundary (Rice and Wang's measure), so a positive one strengthens it and a negative one embrittles it. This is ideal brittle parting, with no plasticity, and it matters only as far as the guest gathers there. r²SCAN relaxed 3 of the potential's forms on the faces.", "lab_check": "This sort passed its lab check, of the sign of a guest's effect on cohesion in metals. Most of those measurements are loose, and the size of the change is unchecked.", "with_the_guest_in_its_lowest_form_on_or_just_under_either_face": {"form": "added, 1.1 Å beyond the outermost plane of a face", "r²SCAN": {"guest_to_neighbours_A": {"W": [1.91, 1.99]}, "largest_move_of_the_host_A": 0.14, "guest_Bader_charge_e": -1.1, "change_in_work_function_eV": 0.12, "segregation_energy_eV": -4.45}, "change_in_work_of_separation_eV_per_guest": {"r²SCAN": -1.09, "PBEsol": -1.05, "RPBE": -1.45}, "at_this_coverage": {"r²SCAN": {"J_m2": -0.25, "percent_of_the_clean_work": -4.9}}, "agreement": "The methods agree on the sign. In r²SCAN, PBEsol and RPBE it lowers the work of separation of the boundary. They span 0.40 eV, or 28% of the largest."}, "with_the_guest_left_where_that_cut_finds_it": "the same form"}, "structure": {"about": "The lowest form at the boundary, relaxed in r²SCAN, in Å, from the guest outwards. The boundary is normal to z.", "cell": [[8.963, 0.0, 0.0], [4.482, 7.762, 0.0], [0.0, 0.0, 28.16]], "atoms": "O 0.00 0.00 0.00; W 0.00 1.73 1.27; W 0.00 1.73 -1.27; W 0.00 -0.97 1.97; W 0.00 -0.97 -1.97; W -2.27 0.32 0.00; W 2.28 0.32 0.00; W 2.26 -2.27 1.25; W -2.26 -2.27 -1.25; W -2.26 -2.27 1.25; W 2.26 -2.27 -1.25; W 0.00 -3.52 0.00; W -2.24 0.35 -2.91; W 2.24 0.35 2.91; W -2.24 0.35 2.90; W 2.24 0.35 -2.90; W -2.23 2.94 -2.00; W 2.24 2.94 2.00; W 0.00 1.64 3.87; W 0.00 1.64 -3.87; W -2.24 2.94 2.00; W 2.24 2.94 -2.00; W 0.00 -3.53 2.91; W 0.00 -3.53 -2.91; W 0.00 -0.94 4.76; W 0.00 -0.94 -4.76; W 4.48 1.63 1.24; W 4.48 1.63 -1.24; W -2.23 -2.23 -3.87; W 2.23 -2.23 3.87; W -2.23 -2.23 3.87; W 2.23 -2.23 -3.87; W -4.48 -0.95 -2.01; W -4.48 -0.95 2.01; W -4.48 -3.51 0.00; W -2.24 2.94 -4.75; W 2.24 2.94 4.75; W -2.24 2.94 4.75; W 2.24 2.94 -4.75; W 2.24 0.36 5.66; W -2.24 0.36 -5.66; W -2.24 0.36 5.66; W 2.24 0.36 -5.66; W 4.48 1.65 3.86; W 4.48 1.65 -3.87; W -4.48 -3.52 -2.92; W -4.48 -3.52 2.92; W -4.48 -0.94 -4.75; W -4.48 -0.94 4.75; W 0.00 -3.53 5.66; W 0.00 -3.53 -5.66; W 0.00 1.65 6.60; W 0.00 1.65 -6.60; W -2.24 -2.23 -6.59; W 2.24 -2.23 6.59; W -2.24 -2.23 6.59; W 2.24 -2.23 -6.59; W 0.00 -0.94 7.49; W 0.00 -0.94 -7.49; W -4.48 -3.52 -5.66; W -4.48 -3.52 5.66; W 4.48 1.65 6.59; W 4.48 1.65 -6.59; W 2.24 2.94 7.50; W -2.24 2.94 -7.50; W -2.24 2.94 7.50; W 2.24 2.94 -7.50; W -2.24 0.36 -8.43; W 2.24 0.36 8.43; W -2.24 0.35 8.43; W 2.24 0.35 -8.43; W -4.48 -0.94 -7.50; W -4.48 -0.94 7.50; W 0.00 -3.52 8.43; W 0.00 -3.52 -8.43; W 0.00 1.65 9.34; W 0.00 1.65 -9.34; W -2.24 -2.23 9.34; W -2.24 -2.23 -9.34; W 2.24 -2.23 9.34; W 2.24 -2.23 -9.34; W -4.48 -3.52 -8.43; W -4.48 -3.52 8.43; W 0.00 -0.94 10.22; W 0.00 -0.94 -10.22; W 4.48 1.65 9.33; W 4.48 1.65 -9.33; W -2.24 2.95 -10.22; W 2.24 2.95 10.22; W -2.24 2.95 10.22; W 2.24 2.95 -10.22; W -4.48 -0.94 -10.22; W -4.48 -0.94 10.22; W -2.24 0.36 11.18; W 2.24 0.36 11.18; W -2.24 0.36 -11.18; W 2.24 0.36 -11.18; W 0.00 -3.52 11.18; W 0.00 -3.52 -11.18; W 0.00 1.65 -12.08; W 0.00 1.65 12.08; W -2.24 -2.23 -12.08; W -2.24 -2.23 12.08; W 2.24 -2.23 -12.08; W 2.24 -2.23 12.08; W -4.48 -3.52 -11.18; W -4.48 -3.52 11.18; W 0.00 -0.93 -12.84; W 0.00 -0.93 12.84; W 4.48 1.65 -12.08; W 4.48 1.65 12.08; W -2.24 2.95 -12.84; W -2.24 2.95 12.84; W 2.24 2.95 -12.84; W 2.24 2.95 12.84; W -4.48 -0.93 -12.84; W -4.48 -0.93 12.84; W -2.24 0.36 -14.08; W 2.24 0.36 -14.08; W 0.00 -3.52 -14.08; W -4.48 -3.52 -14.08"}, "notes_on_the_results": {"doubts": ["Some forms at the boundary were set aside, since their host stayed below the clean cell's energy without the guest. So that cell isn't its own lowest form."]}, "run_times": ["relaxations with the learned potential PET-MAD, which propose the guest's sites, 4 runs (120 to 128 atoms): 50 to 154 s each on 16 vCPUs (AMD EPYC, Intel Xeon).", "r²SCAN relaxation, 15 runs (120 to 129 atoms): 142 to 573 s each on 8 vCPUs (AMD EPYC, AMD EPYC 9755).", "r²SCAN single point, with a search for lower electronic states, in the DFT code, 2 runs (120 to 128 atoms): 325 to 800 s each on 16 vCPUs (AMD EPYC).", "r²SCAN single point, with a search for lower electronic states, in the DFT code, 7 runs (120 to 129 atoms): 34 to 75 s each on one H200.", "PBEsol stresses of the perfect crystal, for its lattice, in the DFT code (1 atoms): 4 s on 16 vCPUs (AMD EPYC).", "PBEsol single point, with a search for lower electronic states, in the DFT code, 3 runs (121 to 129 atoms): 16 to 27 s each on one H200.", "RPBE stresses of the perfect crystal, for its lattice, in the DFT code (1 atoms): 5 s on 16 vCPUs (AMD EPYC).", "RPBE single point, with a search for lower electronic states, in the DFT code, 5 runs (120 to 129 atoms): 18 to 44 s each on one H200.", "r²SCAN single point, with a search for lower electronic states, in the DFT code, 2 runs (121 atoms): 57 to 79 s each on one H100.", "PBEsol single point, with a search for lower electronic states, in the DFT code, 2 runs (120 to 121 atoms): 26 to 48 s each on one H100.", "r²SCAN relaxation (120 atoms): 18 s on one H200.", "r²SCAN relaxation, 4 runs (120 to 121 atoms): 18 to 24 s each on one H100.", "PBEsol single point, with a search for lower electronic states, in the DFT code (120 atoms): 555 s on 16 vCPUs (AMD EPYC).", "RPBE single point, with a search for lower electronic states, in the DFT code (121 atoms): 51 s on one H100.", "RPBE single point, with a search for lower electronic states, in the DFT code, in which at least one calculation stopped for want of memory (120 atoms): 498 s on 16 vCPUs (AMD EPYC)."]}